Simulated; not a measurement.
{"title": "Ordered monolayers of R–OH (R = phenyl) on bare β-Ga₂O₃(010), rebuilt into ridges", "method": "Plane-wave PAW DFT in VASP 6.6.1, at 0 K with no vibrations. rev-vdW-DF2 relaxed the structures, and r²SCAN+rVV10, optB88-vdW and BEEF-vdW are single points on those. The three vdW-DFs use VASP's recommended PAW datasets at 500 eV, and r²SCAN+rVV10 harder ones at 600 eV. The single points have real-space projectors, a dipole correction and on a metal a finer mesh of k-points than the relaxations. Smearing is Gaussian, of 0.15 eV on a metal and otherwise 0.03, and energies are extrapolated to none. At each density, rigid molecules with extended chains were packed from random starts, the learned potential PET-MAD-S with D3 relaxed and varied the best of those, and DFT relaxed the lowest few. The free molecule is the lowest of up to four conformers, with its chain extended. A second search on the potential began from the lowest arrangements of the heads and their protons that it had found with ethyl tails.", "known_errors": "This kind of calculation missed our marks against measured monolayers, each of which was compared at its measured density, or else at the one with the lowest energy per molecule. For 33 layers the change of work function was off by 0.5 to 0.6 eV (69 to 87%, by the functional), mostly too negative, which is about as poor as guessing one value. Only 8 of those were measured from a clean face, and there rev-vdW-DF2 was off by 0.4 eV (56%). The tilts of 22 were off by 23° (109%), mostly too large. The thicknesses of 13 were off by 18%, and the densities of 18 by 19%, both mostly too small. The energies are unchecked. A second, harder search of 55 random layers found a packing over 0.1 eV lower for 3 of them, by up to 0.3 eV (16%). It moved their changes of work function, which depend strongly on the packing, by about 0.14 eV (12%) on average, and by up to 1.6 eV. Finer k-points moved 16 layers' energies by at most 0.02 eV (0.3% on average). The layer is a perfect crystal with at most three molecules in its cell, on a perfect face. So small a cell can space the heads unevenly, which overstates a layer's crowding. A real layer has disordered chains, domains and pinholes, and may rebuild the face, as thiolates do on Cu, Ag and Au by binding adatoms. The search started from the stated form of the head, with acidic protons free to move, so another form may be lower. No barrier to forming the layer, or to its falling apart, was calculated. The energies leave out the entropy that a gas loses on binding, and any solvent, so they don't by themselves say which density forms. ", "face": {"name": "bare β-Ga₂O₃(010), rebuilt into ridges", "made": "The slab was cut from the bulk crystal, with 6 planes, of which the lowest 2 are held. Its back is bare and relaxed. A wide search with a learned potential then found this form, in which a quarter of the top plane's Ga, each with two O, have moved on top of the rest, in rows, so that no Ga on that side has only three O. In rev-vdW-DF2, in our DFT code and a larger cell, it's 0.9 eV per nm² lower than the relaxed cut. It keeps the lattice constants of r²SCAN+rVV10, and was relaxed again in each layer's own cell.", "caveat": "A layer may bind the face as it was cut so much more strongly as to undo this form, which the search didn't try."}, "molecule": {"formula": "C₆H₆O", "smiles": "Oc1ccccc1", "R": "phenyl"}, "equation": "R–OH → RO* + H*", "notation": "* marks what is on the face, and a negative energy is downhill from the clean face and the gas. The H* is on one of the face's anions. A tilt is from the face's normal, and the thickness runs from the clean face's highest atom to each molecule's highest, both other than H, and is averaged over the cell's molecules. The change of work function is that of the vacuum level over the face, against that under the slab. It leaves out band bending.", "layers": [{"molecules_per_nm²": 4.37, "area_per_molecule_Å²": 22.9, "molecules_in_the_cell": 3, "k_points": "2×3", "energy_of_the_equation_per_molecule_eV": {"rev-vdW-DF2": -1.79, "r²SCAN+rVV10": -2.06, "optB88-vdW": -2.01, "BEEF-vdW": -1.48}, "energy_per_area_in_rev-vdW-DF2_eV_per_nm²": -7.8, "change_of_work_function_eV": {"rev-vdW-DF2": -1.39, "r²SCAN+rVV10": -1.39, "optB88-vdW": -1.39, "BEEF-vdW": -1.33}, "tilt_of_each_tail_degrees": [33, 30, 42], "thickness_Å": 3.9, "each_molecule's_bonds_to_the_face_Å": ["O–Ga 1.90, O–Ga 2.03", "O–Ga 1.91", "O–Ga 1.83"], "packings_relaxed_with_the_potential": 478, "DFT's_other_packings_above_it_eV_per_molecule": [0.07, 0.09, 0.33], "notes_on_the_results": {"doubts": ["One of the face's O has moved by 3.2 Å under the layer, and the values include that change of the face."]}}, {"molecules_per_nm²": 2.91, "area_per_molecule_Å²": 34.4, "molecules_in_the_cell": 2, "k_points": "2×3", "energy_of_the_equation_per_molecule_eV": {"rev-vdW-DF2": -1.9, "r²SCAN+rVV10": -2.19, "optB88-vdW": -2.09, "BEEF-vdW": -1.68}, "energy_per_area_in_rev-vdW-DF2_eV_per_nm²": -5.5, "change_of_work_function_eV": {"rev-vdW-DF2": -0.7, "r²SCAN+rVV10": -0.67, "optB88-vdW": -0.7, "BEEF-vdW": -0.64}, "tilt_of_each_tail_degrees": [66, 55], "thickness_Å": 3.3, "each_molecule's_bonds_to_the_face_Å": ["O–Ga 1.84", "O–Ga 1.84"], "packings_relaxed_with_the_potential": 388, "DFT's_other_packings_above_it_eV_per_molecule": [0.0, 0.01, 0.01]}, {"molecules_per_nm²": 1.46, "area_per_molecule_Å²": 68.7, "molecules_in_the_cell": 1, "k_points": "2×3", "energy_of_the_equation_per_molecule_eV": {"rev-vdW-DF2": -2.29, "r²SCAN+rVV10": -2.67, "optB88-vdW": -2.51, "BEEF-vdW": -1.84}, "energy_per_area_in_rev-vdW-DF2_eV_per_nm²": -3.3, "change_of_work_function_eV": {"rev-vdW-DF2": -1.33, "r²SCAN+rVV10": -1.35, "optB88-vdW": -1.33, "BEEF-vdW": -1.31}, "tilt_of_each_tail_degrees": [38], "thickness_Å": 2.0, "each_molecule's_bonds_to_the_face_Å": ["O–Ga 1.97, O–Ga 2.05"], "packings_relaxed_with_the_potential": 185, "DFT's_other_packings_above_it_eV_per_molecule": [0.17, 0.31], "notes_on_the_results": {"doubts": ["One of the face's Ga has moved by 1.2 Å under the layer, and the values include that change of the face."]}}], "between_the_densities": {"molecules_per_nm²_with_the_lowest_energy_per_molecule": {"rev-vdW-DF2": 1.46, "r²SCAN+rVV10": 1.46, "optB88-vdW": 1.46, "BEEF-vdW": 1.46}, "one_density_is_within_0.05_eV_of_the_lowest_in_every_method": true, "energy_of_each_added_molecule_eV": {"from 1.46 to 2.91 per nm²": {"rev-vdW-DF2": -1.5, "r²SCAN+rVV10": -1.7, "optB88-vdW": -1.7, "BEEF-vdW": -1.5}, "from 2.91 to 4.37 per nm²": {"rev-vdW-DF2": -1.6, "r²SCAN+rVV10": -1.8, "optB88-vdW": -1.9, "BEEF-vdW": -1.1}}, "note": "An added molecule's energy is a small difference between two layers, which magnifies their errors several times."}, "structure_of_one_layer": {"molecules_per_nm²": 4.37, "cell_Å": [[2.884, 11.854, 0.0], [-5.797, 0.0, 0.0], [0.0, 0.0, 36.0]], "atoms_Å": ["Ga -2.88 7.38 1.37 held", "Ga -0.05 4.48 1.37 held", "Ga 1.46 10.06 1.40 held", "Ga -4.38 1.80 1.40 held", "O -1.26 7.88 1.00 held", "O -1.66 3.98 1.00 held", "O 1.37 8.22 1.04 held", "O -4.30 3.64 1.04 held", "O -4.34 0.07 1.01 held", "O 1.42 11.79 1.01 held", "Ga -1.46 0.98 2.49 held", "Ga -1.47 10.88 2.49 held", "Ga -2.79 4.06 2.47 held", "Ga -0.13 7.80 2.47 held", "O 0.07 2.01 2.72 held", "O -2.99 9.85 2.72 held", "O -2.98 2.07 2.68 held", "O 0.05 9.79 2.68 held", "O 0.10 5.85 2.57 held", "O -3.03 6.01 2.57 held", "Ga -2.94 6.90 4.23", "Ga -0.02 4.91 4.23", "Ga 1.55 9.96 4.22", "Ga -4.47 1.92 4.27", "O -1.33 7.78 4.09", "O -1.68 4.14 4.16", "O 1.30 7.96 4.15", "O -4.24 3.91 4.15", "O -1.43 11.84 4.12", "O -1.49 0.02 4.14", "Ga -1.48 1.03 5.72", "Ga -1.45 10.85 5.68", "Ga -2.83 4.05 5.76", "Ga -0.16 7.82 5.59", "O 0.09 1.99 5.73", "O -3.03 2.09 5.70", "O 0.12 9.77 5.67", "O 0.07 5.95 5.77", "O -2.91 6.00 5.84", "Ga -2.82 7.01 7.38", "Ga 0.11 4.96 7.36", "Ga 1.53 10.01 7.11", "Ga -4.50 1.97 7.28", "O -1.27 7.98 7.24", "O -1.48 4.01 7.27", "O -1.51 11.84 7.20", "Ga -1.70 2.82 8.68", "Ga -3.16 -0.19 8.61", "Ga -1.31 5.92 10.26", "Ga -0.02 8.11 8.65", "O -4.21 3.89 7.20", "O 0.10 6.01 8.93", "O -2.87 6.24 9.11", "O 1.42 8.02 7.33", "O -3.00 9.82 5.71", "O -1.59 -0.01 7.25", "O -3.12 1.73 8.71", "O -0.03 1.99 8.73", "O 0.54 9.94 8.77", "O -0.87 7.87 10.29", "O -1.65 3.92 10.23", "C -1.81 3.17 11.42", "C -0.77 2.36 11.86", "C -0.94 1.61 13.03", "C -2.13 1.70 13.75", "C -3.16 2.52 13.29", "C -3.01 3.25 12.12", "H 0.18 2.32 11.31", "H -0.13 0.95 13.37", "H -2.26 1.12 14.67", "H -4.09 2.61 13.86", "H -3.80 3.92 11.77", "O -4.57 -0.30 9.88", "C -4.58 -0.96 11.06", "C -3.50 -0.92 11.96", "C -3.56 -1.61 13.17", "C -4.69 -2.35 13.51", "C -5.77 -2.40 12.63", "C -5.72 -1.72 11.41", "H -2.62 -0.32 11.70", "H -2.70 -1.56 13.85", "H -4.72 -2.90 14.46", "H -6.67 -2.97 12.88", "H -6.56 -1.75 10.71", "O -1.59 5.88 12.07", "C -0.62 5.85 13.03", "C 0.66 6.39 12.85", "C 1.59 6.36 13.90", "C 1.26 5.79 15.12", "C -0.01 5.23 15.29", "C -0.94 5.25 14.26", "H 0.92 6.87 11.90", "H 2.58 6.78 13.73", "H 1.99 5.77 15.94", "H -0.28 4.76 16.24", "H -1.93 4.80 14.38", "H 0.14 1.17 9.28", "H -1.38 8.58 10.74", "H -3.77 5.88 9.32"]}, "run_times": ["rev-vdW-DF2 relaxation of a molecule in VASP, with the learned potential PET-MAD-S choosing the steps (13 atoms): 161 s on 32 vCPUs (AMD EPYC).", "single points of a molecule in VASP, in rev-vdW-DF2, optB88-vdW, BEEF-vdW (13 atoms): 359 s on 32 vCPUs (AMD EPYC).", "single points of a molecule in VASP, in r²SCAN+rVV10 (13 atoms): 249 s on 32 vCPUs (AMD EPYC).", "search over packings with the learned potential PET-MAD-S and D3, 36 runs (78 to 99 atoms): 425 to 1,489 s each on 32 vCPUs (AMD EPYC, Intel Xeon).", "rev-vdW-DF2 relaxation in VASP, with the learned potential PET-MAD-S choosing the steps, 15 runs (60 to 99 atoms): 444 to 1,555 s each on 32 vCPUs (AMD EPYC, Intel Xeon).", "single points in VASP, in rev-vdW-DF2, optB88-vdW, BEEF-vdW, 4 runs (60 to 99 atoms): 728 to 1,292 s each on 32 vCPUs (AMD EPYC, Intel Xeon).", "single points in VASP, in r²SCAN+rVV10, 4 runs (60 to 99 atoms): 2,103 to 2,870 s each on 32 vCPUs (AMD EPYC).", "single points in VASP, in rev-vdW-DF2, with spin, 3 runs (73 to 99 atoms): 563 to 873 s each on 32 vCPUs (AMD EPYC, Intel Xeon).", "search over packings with the learned potential PET-MAD-S and D3, 18 runs (69 to 73 atoms): 197 to 609 s each on 16 vCPUs (AMD EPYC, Intel Xeon)."]}